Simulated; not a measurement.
{"material": "Fm-3m MgSe(100) on P-4m2 Ga₂AsP(001) [zincblende (100)]", "family": "junctions of semiconductors and insulators", "design": {"substrate": "Ga2AsP", "film": "MgSe", "fit": 1}, "method": "One abrupt interface between two stoichiometric slabs in vacuum, at 0 K, with the film strained to the substrate. Indices are on the axes of each space group's standard setting. Each crystal was relaxed beforehand in r²SCAN+rVV10 in VASP. The learned potential PET-MAD ranked its faces and endings, and with D3 chose the arrangement, and but for magnetic metals and some other magnets set the film's thinning and inner displacements and each slab's far face, which DFT holds as they are. r²SCAN+rVV10 in our DFT code (PAW, 480 eV, dipole correction) relaxed up to 6 Å on each side of the interface, and the same atoms of each slab alone, for up to three pairs of endings. The values are those of the pair with the highest work of separation less the cost of its two cuts, which is the potential's less what the bare slabs gain in DFT. Band edges are those of the unstrained bulk crystals in HSE06, plus any spin–orbit shift from r²SCAN in VASP, lined up by the atoms' potentials in each slab's middle, and followed to the interface along any field there.", "check_against_measurements": {"summary": "The valence offsets were compared with published measurements on 103 pairs, whatever face was measured, and the conduction offsets on 40, many of them derived from measured gaps. They were 0.91 and 0.93 eV off (root mean square). Half of the valence offsets were within 0.38 eV, but 19 missed by over 1 eV, and the worst by 3.9 eV. Sorted afterwards, those with a face that is said to be made neutral by a partly filled plane, or with a warning of a field, did no better than predicting no change, and those with a gap of over 6 eV were about 1.2 eV off. The work and the dipole are unchecked. About a fifth of the library was added after this comparison: most of its magnets, ordered alloys and semimetals, every crystal of over 24 atoms, and those with Pr, Nd or a noble gas.", "properties": {"valence offset": {"bar": "missed, with a mean error in a change of 0.92 eV, against a bar of 0.35 and 1.76 for predicting no change", "least_change_taken_as_resolved": "0.95 eV"}, "conduction offset": {"bar": "missed, with a mean error in a change of 0.70 eV, against a bar of 0.35 and 1.42 for predicting no change", "least_change_taken_as_resolved": "0.95 eV"}}}, "warnings": ["Under this face, Ga₂AsP's ordered cell has planes with unlike shares of As and P, where a random alloy's are alike. So its bare levels and the values belong to this ordering and ending, and needn't be the alloy's.", "Ga₂AsP is a small ordered cell, which stands for a crystal whose mixed atoms are usually disordered. Its gap and band edges may differ from a random one's by a few tenths of an eV.", "Nothing tests how far the two crystals would react in time, or whether this interface could be grown. Other faces, endings or oxygen contents can give very different values."], "caution": "Some of these results are doubtful; see the notes after them.", "substrate": {"formula": "Ga2AsP", "space_group": "P-4m2", "lattice_lengths_A": [3.912, 3.912, 5.561], "face": "(001)", "cells_in_the_ending": 2, "outer_planes_before_relaxing": "Ga, P₂ at 1.3 Å, Ga₂ at 2.7 Å", "on_the_relaxed_bare_face": "each element's outermost atom lies at a depth of 0.0 Å for Ga, 0.2 Å for P and 3.1 Å for As", "hse06_gap_eV": 1.76, "r2scan_rvv10_gap_without_spin_orbit_coupling_eV": 1.45, "spin_orbit_coupling_included": true, "bare_ionisation_energy_eV": 5.09, "bare_electron_affinity_eV": 3.33}, "film": {"formula": "MgSe", "space_group": "Fm-3m", "lattice_lengths_A": [5.451, 5.451, 5.451], "face": "(100)", "cells_in_the_ending": 1, "outer_planes_before_relaxing": "MgSe, MgSe at 2.7 Å", "on_the_relaxed_bare_face": "each element's outermost atom lies at a depth of 0.0 Å for Se and 0.2 Å for Mg", "note": "The lattice lengths are the unstrained crystal's, and the bare levels the strained film's.", "hse06_gap_eV": 2.54, "r2scan_rvv10_gap_without_spin_orbit_coupling_eV": 2.47, "spin_orbit_coupling_included": true, "bare_ionisation_energy_eV": 5.48, "bare_electron_affinity_eV": 2.95}, "fit": "2 cells of MgSe(100) on 2 of Ga₂AsP(001), with [010] along [110], in 30.6 Å² and 60 atoms; the film is strained by +1.5% and +1.5% in the plane and −0.6% along its normal", "values": {"valence_offset_eV": -1.16, "conduction_offset_eV": -0.38, "work_of_separation_J_per_m2": 1.0, "shortest_distance_across_A": 2.64, "interface_dipole_eV": -0.76, "alignment": "staggered (type II), with the lower conduction edge in MgSe and the higher valence edge in Ga₂AsP"}, "standard_errors": {}, "definitions": {"valence_offset_eV": "The film's valence edge less the substrate's.", "conduction_offset_eV": "The film's conduction edge less the substrate's.", "work_of_separation_J_per_m2": "The energy to part the interface into two relaxed slabs, with the film still strained.", "shortest_distance_across_A": "The shortest distance between an atom of the substrate and one of the film.", "interface_dipole_eV": "How far joining raises the film's levels against the substrate's, from where a common vacuum level puts them."}, "search": ["the learned potential PET-MAD, with D3's dispersion, relaxed 32 placings of 2 pairs of endings, and has a work of separation of 1.03 J/m² for this one", "Ga₂AsP(001) is made neutral by a partly filled outer plane, and ends, before relaxing and in 2 cells of its face, in Ga, P₂ at 1.3 Å, Ga₂ at 2.7 Å", "MgSe ends, before relaxing and in one cell of its face, in MgSe, MgSe at 2.7 Å", "Ga₂AsP's indices are on its ordered cell's axes, and its (001) is the (100) face of its parent zincblende"], "other_endings": ["in the same DFT with Ga₂AsP ending in Ga, As₂ at 1.4 Å, Ga₂ at 2.9 Å, which ranks 0.14 J/m² behind: valence offset −1.18 eV, conduction offset −0.40 eV, dipole −0.62 eV and work of separation 0.86 J/m², with a bare ionisation energy of 4.93 eV for Ga₂AsP and Mg–As nearest across (its joined cell's furthest atom, of Ga, moved 0.78 Å)"], "bonding": "shortest distance across 2.64 Å (Mg–P, the film's atom first); contacts within 1.17 times their covalent radii and 0.7 Å of both atoms' shortest: Mg–P 6.5 per nm² at 2.64 Å, Se–Ga 6.5 per nm² at 2.73 Å, Mg–Ga 6.5 per nm² at 2.97 Å", "structure": {"cell_A": [[3.912, 3.912, 0.0], [-3.912, 3.912, 0.0], [0.0, 0.0, 51.84]], "symbols": "Ga As As Ga Ga P P Ga Ga As As Ga Ga P P Ga Ga As As Ga Ga P P Ga Ga As As Ga Ga P P Ga Mg Se Mg Se Mg Se Mg Se Mg Se Mg Se Mg Se Mg Se Mg Se Mg Se Mg Se Mg Se Mg Se Mg Se", "substrate_atoms": 32, "positions_from_the_learned_potential_A": [[-1.96, 3.92, 6.61], [3.59, 3.92, 6.73], [0.32, 3.92, 6.72], [0.0, 5.87, 8.25], [-0.0, 1.96, 8.25], [-1.96, 5.86, 9.63], [-1.95, 1.96, 9.63], [1.96, 3.91, 10.96], [-1.96, 3.91, 10.96], [0.0, 0.0, 12.4], [0.0, 3.91, 12.4], [0.0, 5.87, 13.84], [0.0, 1.96, 13.84], [1.96, 1.96, 15.18], [1.96, 5.87, 15.18], [1.96, 3.91, 16.52], [-1.96, 3.91, 16.52], [0.0, 0.0, 17.96], [0.0, 3.91, 17.96], [0.0, 5.87, 19.4], [0.0, 1.96, 19.4], [1.96, 1.96, 20.74], [1.96, 5.87, 20.74], [1.96, 3.91, 22.08], [-1.95, 3.91, 22.09], [3.9, 3.91, 23.51], [0.01, 3.91, 23.5], [-0.0, 5.86, 24.95], [0.0, 1.95, 24.95], [-1.96, 5.67, 26.3], [-1.96, 2.14, 26.3], [1.96, 3.91, 26.98], [-1.95, 1.95, 45.03], [0.0, 3.9, 45.23], [0.01, 3.91, 42.51], [1.96, 5.86, 42.41], [-1.95, 1.95, 39.75], [0.0, 3.91, 39.75], [0.0, 3.91, 37.04], [-1.95, 1.95, 37.04], [-1.95, 1.95, 34.33], [0.0, 3.91, 34.33], [0.08, 3.91, 31.65], [-1.96, 2.01, 31.61], [-1.96, 5.62, 28.95], [0.13, 3.91, 28.94], [-1.95, 5.87, 45.03], [0.0, 7.82, 45.23], [-3.91, 3.91, 42.51], [-1.95, 5.86, 42.41], [-1.95, 5.87, 39.75], [-3.91, 3.91, 39.75], [-3.91, 3.91, 37.04], [-1.95, 5.87, 37.04], [-1.95, 5.87, 34.33], [-3.91, 3.91, 34.33], [3.83, 3.91, 31.65], [-1.96, 5.81, 31.61], [-1.96, 2.19, 28.95], [3.78, 3.91, 28.94]], "relaxed_positions_A": [[-1.96, 3.92, 6.61], [3.59, 3.92, 6.73], [0.32, 3.92, 6.72], [0.0, 5.87, 8.25], [-0.0, 1.96, 8.25], [-1.96, 5.86, 9.63], [-1.95, 1.96, 9.63], [1.96, 3.91, 10.96], [-1.96, 3.91, 10.96], [0.0, 0.0, 12.4], [0.0, 3.91, 12.4], [0.0, 5.87, 13.84], [0.0, 1.96, 13.84], [1.96, 1.96, 15.18], [1.96, 5.87, 15.18], [1.96, 3.91, 16.52], [-1.96, 3.91, 16.52], [0.0, 0.0, 17.96], [0.0, 3.91, 17.96], [0.0, 5.87, 19.4], [0.0, 1.96, 19.4], [1.96, 1.96, 20.74], [1.96, 5.87, 20.74], [1.96, 3.91, 22.07], [-1.96, 3.91, 22.08], [3.9, 3.91, 23.51], [0.01, 3.91, 23.51], [-0.0, 5.87, 24.95], [-0.0, 1.95, 24.95], [-1.96, 5.67, 26.3], [-1.96, 2.15, 26.3], [1.96, 3.91, 26.94], [-1.95, 1.95, 45.05], [0.0, 3.9, 45.26], [0.0, 3.91, 42.54], [1.96, 5.86, 42.44], [-1.96, 1.95, 39.77], [0.0, 3.91, 39.77], [0.0, 3.91, 37.06], [-1.96, 1.95, 37.06], [-1.96, 1.95, 34.35], [0.0, 3.91, 34.35], [0.08, 3.91, 31.64], [-1.96, 2.01, 31.65], [-1.96, 5.63, 28.95], [0.12, 3.91, 28.96], [-1.95, 5.86, 45.05], [0.0, 7.82, 45.26], [-3.91, 3.91, 42.54], [-1.96, 5.86, 42.44], [-1.96, 5.87, 39.77], [-3.91, 3.91, 39.77], [-3.91, 3.91, 37.06], [-1.96, 5.87, 37.06], [-1.96, 5.87, 34.35], [-3.91, 3.91, 34.35], [3.83, 3.91, 31.64], [-1.96, 5.81, 31.65], [-1.96, 2.19, 28.95], [3.79, 3.91, 28.96]], "largest_force_eV_per_A": 0.07}, "notes_on_the_results": {"known_limit": "Our DFT code often warns that a k-mesh, which is shifted off Γ, lacks the crystal's symmetry. For 107 bulk crystals with that warning, the HSE06 gaps were within 0.1 eV of VASP's. Its effect on the slabs is untested. ", "warnings": ["Ga₂AsP's bare levels, and so the dipole, are those of its partly filled plane, and may be far from a real surface's. So may the line-up, where the crystals hardly bond."]}, "run_times": ["structure search with the learned potential PET-MAD and D3 (60 atoms): 99 s on 16 vCPUs (Intel Xeon).", "r²SCAN+rVV10 potentials and edges of a bulk crystal in our DFT code, 2 runs (2 to 4 atoms): 5 to 7 s each on 16 vCPUs (AMD EPYC, Intel Xeon).", "HSE06 band edges of a bulk crystal in our DFT code, 2 runs (2 to 4 atoms): 6 s each on 16 vCPUs (AMD EPYC).", "r²SCAN+rVV10 relaxation of a slab in our DFT code, 5 runs (28 to 60 atoms): 37 to 109 s each on 16 vCPUs (AMD EPYC, Intel Xeon).", "r²SCAN+rVV10 single point of a slab in our DFT code, 5 runs (28 to 60 atoms): 16 to 73 s each on 16 vCPUs (AMD EPYC, Intel Xeon)."]}